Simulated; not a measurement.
{"property": "how strain changes a point defect's energies", "host": "wurtzite AlN", "formula": "AlN", "defect": "B on a site of Al paired with O on a site of N", "symbol": "B_Al–O_N", "method": "Plane-wave PAW DFT, in a supercell of 300 sites with one k-point at Γ, Gaussian smearing of 0.01 eV and no symmetry, at 0 K and without vibrations, dispersion or spin–orbit coupling. Each charge starts from its own lowest site, structure and spin, which a search of many sites, rebonded shapes and random moves had found in r²SCAN and HSE06, without strain and with an older build. HSE06 relaxed the atoms to 0.005 eV/Å without strain, and to 0.01 at each strain of the series. DD-r²SCAN and r²SCAN each moved the atoms again, without strain. Each method has its own lattice and elastic constants, and its cutoff's middle is 510 eV in HSE06, 570 eV in DD-r²SCAN and 570 eV in r²SCAN. DD-r²SCAN is a dielectric-dependent global hybrid on r²SCAN, whose 23.6% of exact exchange is the inverse of r²SCAN's optical permittivity. G₀W₀ gives only the slope of the host's gap, on r²SCAN's orbitals and lattice and among 6×6×2 k-points, and warned that its gap or screening isn't converged. Each relaxed cell was searched for lower electronic states, with an open shell's net spin held. A strained one starts from the unstrained structure and magnetic order, so another form may come lower under strain. Dipoles come from the stress less the perfect supercell's, averaged over the defect's own symmetry. Charged formation energies have Kumagai and Oba's correction, with r²SCAN's static permittivity and its slope in the strain. Their dipoles take the band edge's own slope, in place of the program's estimated offset.", "known_error": "Against measurements, and as a share of their mean size, HSE06 missed the volumes of 12 dopants in Si, Ge, GaAs and diamond by 20% on average, the pressure shifts of 16 levels in Si, Ge, GaAs and InP by 19%, and the traceless dipoles of 6 defects in Si and diamond by 26%, with every clear sign right. Most of those levels' shifts are largely the band's own. No other host was checked, and so no oxide or nitride.", "definitions": "Strain and stress are positive in tension. The conventional cell's a lies along x and its b in the plane of x and y, and tensors are listed as xx, yy, zz, yz, xz and xy. The elastic dipole is minus the formation energy's slope in the strain, with the atoms' chemical potentials fixed. The relaxation volume is that energy's slope in the pressure, where 1 Å³ is 6.24 meV/GPa. It's the crystal's change of volume at a fixed number of sites. An atom's listed neighbours are only its nearest, and may leave out bonds that are over about a tenth longer. A charged defect's values depend on where its electrons go, and have the Fermi level tied to the valence band's top unless they name the conduction band. Where a strain splits either edge, dipoles and slopes take its mean, while the series takes the highest valence state and the lowest conduction one. Under biaxial strain the crystal is a film on the named plane with a free face, and under uniaxial stress a bar along the named direction with free sides, both by linear elasticity. Slopes are for the printed orientation under each equivalent plane or direction. The series takes at each sign the one that lowers the energy most, as if the defect could turn. Each charge is oriented and turned by itself, so the difference of two charges' printed slopes needn't be a level's. The values hold only for the printed form and its copies under the host's symmetry. Any form on an unlike site or along an unlike bond (basal instead of along c, or the reverse) wasn't strained, though it can lie close in energy and have slopes of the other sign.", "notes": [], "host_crystal": {"space_group": "P6_3mc", "a_b_c_Å": {"HSE06": [3.105, 3.105, 4.968], "DD-r²SCAN": [3.094, 3.094, 4.951], "r²SCAN": [3.107, 3.107, 4.979]}, "volume_per_atom_Å3": {"HSE06": 10.37, "DD-r²SCAN": 10.26, "r²SCAN": 10.41}, "bulk_modulus_GPa": {"HSE06": 212, "DD-r²SCAN": 220, "r²SCAN": 210}, "elastic_constants_in_HSE06_GPa": {"C11": 406, "C12": 140, "C13": 110, "C33": 381, "C44": 123, "C66": 133}, "band_gap_eV": {"HSE06": 5.62, "DD-r²SCAN": 6.79, "r²SCAN": 4.91}, "gap_under_pressure_meV_per_GPa": {"HSE06": 43.7, "DD-r²SCAN": 43.8, "r²SCAN": 42.1, "G₀W₀": 47.5}, "dipole_to_add_per_unit_charge_for_the_conduction_band_in_HSE06_eV": [12.2, 12.2, 4.4, 0.0, 0.0, 0.0]}, "states": [{"charge": 1, "net_spin_μB": 0, "structure_in_HSE06": {"point_group_within_0.1_Å": "m", "in_words": "One B has 3 N at 1.52 Å, and lies 0.52 Å from a site of Al, which in the perfect crystal has 4 neighbours at a mean 1.89 Å. One O has 3 Al at 1.83 to 1.84 Å, and lies 0.28 Å from a site of N, which in the perfect crystal has 4 neighbours at a mean 1.89 Å.", "nearest_atoms_Å": ["O 1.10 0.63 -0.44", "B -1.10 -0.63 0.44", "N -0.76 -0.44 1.91", "N -0.75 -1.96 -0.23", "N -2.07 0.33 -0.23", "Al 2.47 -0.37 0.22", "Al 0.91 2.33 0.22", "Al 0.92 0.53 -2.27"]}, "Bader_charges_and_volumes_in_HSE06": "B +2.24 e and 2.1 Å³; O -1.74 e and 14.7 Å³; the perfect host's Al +2.48 e and 3.7 Å³; the perfect host's N -2.48 e and 17.0 Å³", "elastic_dipole_eV": {"HSE06": [-8.5, -14.4, -6.3, -2.5, -4.3, 5.0], "DD-r²SCAN": [-8.8, -14.8, -6.5, -2.5, -4.4, 5.2], "r²SCAN": [-8.3, -14.1, -5.9, -2.5, -4.3, 5.0]}, "relaxation_volume_Å3": {"HSE06": -7.2, "DD-r²SCAN": -7.1, "r²SCAN": -7.0}, "relaxation_volume_with_the_Fermi_level_at_the_conduction_band_Å3": {"HSE06": -0.2, "DD-r²SCAN": -0.1, "r²SCAN": -0.3}, "slopes_of_the_formation_energy": {"meV_per_%_of_biaxial_strain": {"(0 0 1)": {"HSE06": 193, "DD-r²SCAN": 199, "r²SCAN": 190}}, "meV_per_%_of_strain_under_uniaxial_stress": {"[1 0 0], [1 1 0]": {"HSE06": 31, "DD-r²SCAN": 32, "r²SCAN": 31}, "[0 1 0]": {"HSE06": 143, "DD-r²SCAN": 148, "r²SCAN": 142}}}}, {"charge": 0, "net_spin_μB": 1, "structure_in_HSE06": {"point_group_within_0.04_Å": "m", "in_words": "One B has 3 N at 1.59 Å, and lies 0.75 Å from a site of Al, which in the perfect crystal has 4 neighbours at a mean 1.89 Å. One O has 3 Al at 1.82 to 1.83 Å, and lies 0.32 Å from a site of N, which in the perfect crystal has 4 neighbours at a mean 1.89 Å. The largest moments, in μB, are 0.34 on B.", "nearest_atoms_Å": ["O 1.21 0.70 -0.47", "B -1.21 -0.70 0.47", "N -0.64 -1.97 -0.29", "N -2.02 0.43 -0.29", "N -0.68 -0.39 1.94", "Al 2.55 -0.33 0.20", "Al 0.99 2.37 0.20", "Al 0.99 0.57 -2.28"]}, "Bader_charges_and_volumes_in_HSE06": "B +1.62 e and 4.3 Å³; O -1.75 e and 14.9 Å³", "elastic_dipole_eV": {"HSE06": [-3.8, -10.2, -8.2, -2.8, -4.8, 5.5], "DD-r²SCAN": [-4.0, -10.4, -8.3, -2.9, -5.0, 5.6], "r²SCAN": [-3.7, -9.9, -8.0, -2.8, -4.8, 5.4]}, "relaxation_volume_Å3": {"HSE06": -5.6, "DD-r²SCAN": -5.6, "r²SCAN": -5.5}, "slopes_of_the_formation_energy": {"meV_per_%_of_biaxial_strain": {"(0 0 1)": {"HSE06": 92, "DD-r²SCAN": 97, "r²SCAN": 92}}, "meV_per_%_of_strain_under_uniaxial_stress": {"[1 0 0], [1 1 0]": {"HSE06": -8, "DD-r²SCAN": -7, "r²SCAN": -7}, "[0 1 0]": {"HSE06": 115, "DD-r²SCAN": 117, "r²SCAN": 113}}}}, {"charge": -1, "net_spin_μB": 0, "structure_in_HSE06": {"point_group_within_0.1_Å": "m", "in_words": "One B lies between the sites, with 3 N at 1.65 to 1.67 Å and 2 Al at 2.20 Å. One O has 3 Al at 1.81 to 1.82 Å, and lies 0.34 Å from a site of N, which in the perfect crystal has 4 neighbours at a mean 1.89 Å. A site of Al, which in the perfect crystal has 4 neighbours at a mean 1.89 Å, is empty, with 3 N at 1.72 to 1.75 Å and 1 O at 2.23 Å from its middle.", "nearest_atoms_Å": ["O 1.47 0.85 -0.56", "B -1.11 -0.64 0.41", "N -0.33 -1.84 -0.42", "N -1.76 0.63 -0.42", "N -0.43 -0.25 1.89", "Al 2.79 -0.19 0.11", "Al 1.23 2.51 0.11", "Al 1.22 0.70 -2.36", "Al -1.95 -2.67 0.22", "Al -3.29 -0.35 0.22"]}, "Bader_charges_and_volumes_in_HSE06": "B +0.78 e and 6.4 Å³; O -1.75 e and 14.9 Å³", "elastic_dipole_eV": {"HSE06": [2.6, -4.4, -9.1, -3.1, -5.4, 6.1], "DD-r²SCAN": [2.6, -4.5, -9.1, -3.2, -5.5, 6.2], "r²SCAN": [2.6, -4.3, -8.9, -3.0, -5.3, 6.0]}, "relaxation_volume_Å3": {"HSE06": -3.0, "DD-r²SCAN": -2.9, "r²SCAN": -2.9}, "relaxation_volume_with_the_Fermi_level_at_the_conduction_band_Å3": {"HSE06": -10.0, "DD-r²SCAN": -10.0, "r²SCAN": -9.7}, "slopes_of_the_formation_energy": {"meV_per_%_of_biaxial_strain": {"(0 0 1)": {"HSE06": -34, "DD-r²SCAN": -32, "r²SCAN": -32}}, "meV_per_%_of_strain_under_uniaxial_stress": {"[1 0 0], [1 1 0]": {"HSE06": -57, "DD-r²SCAN": -57, "r²SCAN": -56}, "[0 1 0]": {"HSE06": 78, "DD-r²SCAN": 80, "r²SCAN": 77}}}}], "levels": [{"transition": "(+1/0)", "above_the_valence_band_eV": {"HSE06": 4.74, "DD-r²SCAN": 5.25, "r²SCAN": 4.09}, "growth_of_its_distance_from_the_valence_band_meV_per_GPa": {"HSE06": 10, "DD-r²SCAN": 10, "r²SCAN": 9}, "growth_of_its_distance_from_the_conduction_band_meV_per_GPa": {"HSE06": 34, "DD-r²SCAN": 34, "r²SCAN": 33}}, {"transition": "(0/-1)", "above_the_valence_band_eV": {"HSE06": 5.06, "DD-r²SCAN": 5.75, "r²SCAN": 4.55}, "growth_of_its_distance_from_the_valence_band_meV_per_GPa": {"HSE06": 16, "DD-r²SCAN": 16, "r²SCAN": 16}, "growth_of_its_distance_from_the_conduction_band_meV_per_GPa": {"HSE06": 28, "DD-r²SCAN": 28, "r²SCAN": 26}}], "agreement_of_the_methods": "Each of the defect's volumes and slopes has 3 methods. Of the 17 that aren't close to zero, they agree on every sign, and their range is a median 4% of the largest size. They agree on the order of the charges' volumes.", "series_in_HSE06": {"hydrostatic_pressure": {"volume_change_%": [-1.5, 0.0, 1.5], "pressure_GPa": [3.27, 0.0, -3.08], "band_gap_eV": [5.761, 5.623, 5.485], "charge_+1": {"change_in_formation_energy_meV": [-145, 0, 139], "the_same_at_the_conduction_band_meV": [-7, 0, 1], "mean_distance_from_B_to_its_3_nearest_N_Å": [1.519, 1.524, 1.53], "mean_distance_from_O_to_its_3_nearest_Al_Å": [1.827, 1.834, 1.84]}, "charge_0": {"change_in_formation_energy_meV": [-115, 0, 108], "mean_distance_from_B_to_its_3_nearest_N_Å": [1.582, 1.59, 1.597], "mean_distance_from_O_to_its_3_nearest_Al_Å": [1.813, 1.82, 1.827]}, "charge_-1": {"change_in_formation_energy_meV": [-66, 0, 57], "mean_distance_from_B_to_its_3_nearest_N_Å": [1.649, 1.66, 1.67], "mean_distance_from_O_to_its_3_nearest_Al_Å": [1.808, 1.815, 1.823]}, "(+1/0)_above_the_valence_band_eV": [4.767, 4.736, 4.706], "(0/-1)_above_the_valence_band_eV": [5.111, 5.061, 5.01]}, "biaxial_strain_on_(0 0 1)": {"strain_%": [-2.0, -1.0, 0.0, 1.0, 2.0], "stress_GPa": [-10.51, -5.05, 0.0, 4.65, 8.92], "volume_change_per_unit_strain": 1.42, "band_gap_eV": [6.014, 5.84, 5.623, 5.405, 5.189], "rise_of_the_valence_top_beyond_its_mean_slope_meV": [28, -2, 0, -4, -15], "charge_+1": {"change_in_formation_energy_meV": [-391, -203, 0, 180, 336], "the_same_at_the_conduction_band_meV": [0, 15, 0, -38, -98], "mean_distance_from_B_to_its_3_nearest_N_Å": [1.517, 1.521, 1.524, 1.528, 1.531], "mean_distance_from_O_to_its_3_nearest_Al_Å": [1.825, 1.829, 1.834, 1.838, 1.843]}, "charge_0": {"change_in_formation_energy_meV": [-221, -101, 0, 84, 151], "mean_distance_from_B_to_its_3_nearest_N_Å": [1.578, 1.584, 1.59, 1.596, 1.602], "mean_distance_from_O_to_its_3_nearest_Al_Å": [1.808, 1.814, 1.82, 1.826, 1.832]}, "charge_-1": {"change_in_formation_energy_meV": [-5, 26, 0, -41, -96], "mean_distance_from_B_to_its_3_nearest_N_Å": [1.644, 1.652, 1.66, 1.668, 1.675], "mean_distance_from_O_to_its_3_nearest_Al_Å": [1.802, 1.809, 1.815, 1.822, 1.828]}, "(+1/0)_above_the_valence_band_eV": [4.906, 4.838, 4.736, 4.64, 4.552], "(0/-1)_above_the_valence_band_eV": [5.277, 5.188, 5.061, 4.937, 4.814]}, "uniaxial_stress_along_[1 0 0]_unless_another_is_named": {"strain_%": [-1.0, 0.0, 1.0], "stress_GPa": [-3.53, 0.0, 3.35], "volume_change_per_unit_strain": 0.51, "band_gap_eV": [5.698, 5.623, 5.544], "charge_+1": {"direction": ["[0 1 0]", null, "[1 0 0]"], "change_in_formation_energy_meV": [-145, 0, 27], "the_same_at_the_conduction_band_meV": [-69, 0, -51], "mean_distance_from_B_to_its_3_nearest_N_Å": [1.521, 1.524, 1.525], "mean_distance_from_O_to_its_3_nearest_Al_Å": [1.829, 1.834, 1.834]}, "charge_0": {"direction": ["[0 1 0]", null, "[1 0 0]"], "change_in_formation_energy_meV": [-116, 0, -11], "mean_distance_from_B_to_its_3_nearest_N_Å": [1.585, 1.59, 1.591], "mean_distance_from_O_to_its_3_nearest_Al_Å": [1.816, 1.82, 1.821]}, "charge_-1": {"direction": ["[0 1 0]", null, "[1 0 0]"], "change_in_formation_energy_meV": [-81, 0, -60], "mean_distance_from_B_to_its_3_nearest_N_Å": [1.655, 1.66, 1.661], "mean_distance_from_O_to_its_3_nearest_Al_Å": [1.811, 1.815, 1.817]}, "(+1/0)_above_the_valence_band_eV": [4.765, 4.736, 4.698], "(0/-1)_above_the_valence_band_eV": [5.097, 5.061, 5.013]}}, "run_times": ["HSE06 relaxation and search for lower states of the perfect supercell, in the DFT code (300 atoms): 30 s on one H100.", "HSE06 relaxation and search for lower states, in the DFT code, 3 runs (300 atoms): 30 to 33 s each on one H200.", "HSE06 relaxations and searches for lower states under strain of the perfect supercell, in the DFT code, 4 runs (300 atoms): 50 to 97 s each on one H200.", "HSE06 relaxations and searches for lower states under strain, in the DFT code, 3 runs (300 atoms): 184 to 215 s each on one H200.", "DD-r²SCAN relaxation and search for lower states of the perfect supercell, in the DFT code (300 atoms): 43 s on one H200.", "DD-r²SCAN relaxation and search for lower states, in the DFT code, 3 runs (300 atoms): 38 to 41 s each on one H200.", "r²SCAN relaxation and search for lower states of the perfect supercell, in the DFT code (300 atoms): 66 s on 16 vCPUs (AMD EPYC).", "r²SCAN relaxation and search for lower states, in the DFT code, 3 runs (300 atoms): 83 to 233 s each on 16 vCPUs (AMD EPYC, Intel Xeon)."]}